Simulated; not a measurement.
{"series": "Paramagnetic pairs with Al on a site of C in diamond, at the charge 0", "what_changes": "its partner (a small v is a vacancy)", "about": "These values are gathered from the members' own records, and the series may have further members that aren't given here. A pair of members is compared in the methods that have both. The methods disagree on it if two put it in opposite orders, each by more than any stated margin, and it's otherwise too close to tell if one is within that margin. Signs are counted likewise. A percentage is null where the mean size is within the margin. Agreement between methods doesn't show that they're right.", "quantities": [{"quantity": "the principal hyperfine coupling of ¹³C, for the shell and along the axis where it's largest in HSE06, in MHz", "methods_and_checks": ["These are calculated by DFT in VASP, in HSE06, a dielectric-dependent PBE0, r²SCAN and PBEsol, all at HSE06's static structure, with no spin–orbit coupling. Even in the hybrids, a small isotropic part can be off by tens of per cent or more for that reason, as each record's tests on radicals show. Each cell has one k-point. For the same spin density a coupling goes as 1/S. Against measured couplings, HSE06's median error in size was 7% for nuclei other than transition-metal guests' own, which passed our check, and 39% for those, which missed it: d³ and d⁵ ions were too small, and the d⁷ and d⁸ ions of Co, Ni and Cu too large."], "members": [{"member": "Be_C, S = 1/2", "HSE06": 168.0, "DD-PBE0": 153.0, "r²SCAN": 156.0, "PBEsol": 115.0}, {"member": "C_i, S = 1/2", "HSE06": 251.0, "DD-PBE0": 240.0, "r²SCAN": 305.0, "PBEsol": 202.0}, {"member": "Mg_C, S = 1/2", "note": "its own record has a further note. The energy changes little in HSE06 as the spin is shared otherwise among its atoms, so a real centre may share it otherwise, or show an average.", "HSE06": 171.0, "DD-PBE0": 156.0, "r²SCAN": 159.0, "PBEsol": 120.0}, {"member": "O_C, S = 1/2", "HSE06": 302.0, "DD-PBE0": 288.0, "r²SCAN": 355.0, "PBEsol": 242.0}, {"member": "S_C, S = 1/2", "HSE06": 195.0, "DD-PBE0": 188.0, "r²SCAN": 200.0, "PBEsol": 164.0}, {"member": "Sn_C, S = 1/2", "HSE06": 222.0, "DD-PBE0": 210.0, "r²SCAN": 242.0, "PBEsol": 177.0}, {"member": "v_C, S = 1/2", "note": "has opposed spins; its own record has a further note. The energy changes little in HSE06 as the spin is shared otherwise among its atoms, so a real centre may share it otherwise, or show an average.", "HSE06": 170.0, "DD-PBE0": 147.0, "r²SCAN": 136.0, "PBEsol": 101.0}], "agreement": {"margin": 1.0, "all methods": {"on_each_member's_sign": {"agree": 7, "disagree": 0}, "on_each_pair's_order": {"agree": 19, "disagree": 1, "too_close_to_tell": 1}}, "DD-PBE0 against HSE06": {"on_each_member's_sign": {"agree": 7, "disagree": 0}, "on_each_pair's_order": {"agree": 19, "disagree": 1, "too_close_to_tell": 1}, "mean_difference": -13.9, "mean_absolute_difference_as_percent_of_the_mean_size": 6.6, "mean_absolute_difference_in_changes_between_members_as_percent_of_their_mean_size": 9.6}, "r²SCAN against HSE06": {"on_each_member's_sign": {"agree": 7, "disagree": 0}, "on_each_pair's_order": {"agree": 19, "disagree": 1, "too_close_to_tell": 1}, "mean_difference": 10.6, "mean_absolute_difference_as_percent_of_the_mean_size": 12.8, "mean_absolute_difference_in_changes_between_members_as_percent_of_their_mean_size": 69.3}, "PBEsol against HSE06": {"on_each_member's_sign": {"agree": 7, "disagree": 0}, "on_each_pair's_order": {"agree": 19, "disagree": 1, "too_close_to_tell": 1}, "mean_difference": -51.1, "mean_absolute_difference_as_percent_of_the_mean_size": 24.2, "mean_absolute_difference_in_changes_between_members_as_percent_of_their_mean_size": 24.1}}}]}